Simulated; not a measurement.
{"formula": "Ra2LaBiO6", "space_group": "R-3", "property": "Bader charges", "method": {"name": "r²SCAN, with Bader's analysis of the density", "program": "our DFT code", "known_error": "In our tests on over 100 crystals, our DFT code's and VASP's mean charges of an element differed by 0.01 e in the median, and by about 0.3 e at most, in perchlorates, where our DFT code's match a calculation with all the electrons."}, "notes": ["A Bader charge is not an oxidation state: in a salt it's usually smaller, and in an alloy it also counts how the atoms share the space.", "Our own script averages the atoms' charges, and gives any maximum of the density on a bond between two like atoms of a non-metal or metalloid to those atoms.", "The values leave out spin–orbit coupling.", "The remaining notes are on the crystal's structure and ground state.", "Nearly all the compounds of Ra from which the hull is built are copies of like elements' compounds, so a missing competing phase is likelier than usual.", "The gap in r²SCAN is typically 20 to 30% too narrow, by our tests."], "values": {"mean_charges_e": {"Ra": 1.62, "La": 2.1, "Bi": 2.56, "O": -1.32}, "mean_basin_volumes_Å3": {"Ra": 27.6, "La": 17.6, "Bi": 12.4, "O": 15.2}}, "structure": {"cell": {"a": 6.308, "c": 15.329}, "sites": [["Ra", "6c", 0, 0, 0.2509], ["La", "3a", 0, 0, 0], ["Bi", "3b", 0, 0, 0.5], ["O", "18f", 0.0203, 0.4697, 0.246]], "relaxed_in": "r²SCAN", "starting_structure": "a guess, made by putting other elements into another crystal's structure, with its cell estimated from like compounds, by learned potentials and a fit to DFT's volumes"}, "ground_state": {"method": "r²SCAN", "program": "our DFT code", "energy_above_hull_meV_per_atom": 0, "magnetic_order": "none"}, "run_times": {"this_property": ["Our DFT code, r²SCAN single point with Bader charges (10 atoms, 6×6×6 k-mesh): 32 s on 4 vCPUs (Intel Xeon)."]}}